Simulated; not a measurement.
{"material": "C2/m Pt₃Si(11-1) on Pnma InSbS₃(001)", "family": "metals on semiconductors and insulators", "design": {"substrate": "InSbS3", "film": "Pt3Si", "fit": 1}, "method": "One abrupt interface between two stoichiometric slabs in vacuum, at 0 K, with the film strained to the substrate. Indices are on the axes of each space group's standard setting. Each crystal was relaxed beforehand in r²SCAN+rVV10 in VASP. The learned potential PET-MAD ranked its faces and endings, and with D3 chose the arrangement, and but for magnetic metals and some other magnets set the film's thinning and inner displacements and each slab's far face, which DFT holds as they are. r²SCAN+rVV10 in our DFT code (PAW, 480 eV, dipole correction) relaxed up to 6 Å on each side of the interface, and the same atoms of each slab alone, for up to three pairs of endings. The values are those of the pair with the highest work of separation less the cost of its two cuts, which is the potential's less what the bare slabs gain in DFT. Band edges are those of the unstrained bulk crystals in HSE06, plus any spin–orbit shift from r²SCAN in VASP, lined up by the atoms' potentials in each slab's middle, and followed to the interface along any field there.", "check_against_measurements": {"summary": "The barriers were compared with published measurements on 249 pairs, whatever face was measured and with a pair's two barriers related by its measured gap, and were 0.45 eV off for electrons and 0.53 for holes (root mean square), with the largest misses on wide gaps. Their differences between two substrates under one metal beat predicting none, though for electrons only narrowly without the gaps of over 5 eV, but those between two metals on one substrate didn't: they were 0.44 eV off against 0.38, though 70% of those measured at 0.2 eV or more had the right sign. The works were compared with those of 62 pairs, mostly from liquid drops on ceramics or glass and then raised by 28% (the median by which the solid metals' calculated surface energies exceed their liquids' measured surface tensions), and were 0.76 J/m² too high on average, most of all on nitrides, SiC and diamond, and their differences were worse than predicting none (1.04 against 0.54 J/m²). The dipole is unchecked. Where two metals' barriers were calculated to differ by 0.65 eV or more, the measured difference was typically a third of that, so a ranking of metals is the calculation's, and may not hold in real contacts. The 25 electron barriers that were calculated at 0.6 eV or less, with 1.5 eV or more for holes, were 0.5 eV too low on average. About a fifth of the library was added after this comparison: most of its magnets, ordered alloys and semimetals, every crystal of over 24 atoms, and those with Pr, Nd or a noble gas. Eleven electron barriers with those metals, seven of them Cr's, were then 0.77 eV off, or 0.43 without Cr on BN, which was 2.2 eV too low. Three more were stopped unfinished.", "properties": {"electron barrier": {"bar": "missed, with an error in a change of substrate of 0.63 eV, against a bar of 0.40 and 1.31 for predicting no change", "least_change_taken_as_resolved": "0.65 eV"}, "hole barrier": {"bar": "missed, with an error in a change of substrate of 0.80 eV, against a bar of 0.40 and 1.71 for predicting no change", "least_change_taken_as_resolved": "0.8 eV"}}, "failed": {"a barrier's change between two metals on one substrate": "an error of 0.44 eV, against a bar of 0.40 and 0.38 for predicting no change", "work of separation": "an error in a change of 1.04 J/m², against a bar of 0.45 and 0.54 for predicting no change"}}, "known_limit": "Against measurements of liquid metals on crystals with a gap, this method's works of separation did worse than predicting no change. They are those of ideal, clean faces, and can be many times the measured ones, above all on diamond, SiC and nitrides.", "warnings": ["Nothing tests how far the two crystals would react in time, or whether this interface could be grown. Other faces, endings or oxygen contents can give very different values."], "caution": "Some of these results are doubtful; see the notes after them.", "substrate": {"formula": "InSbS3", "space_group": "Pnma", "lattice_lengths_A": [9.315, 3.827, 13.332], "face": "(001)", "cells_in_the_ending": 1, "outer_planes_before_relaxing": "S, Sb at 0.8 Å, S at 1.2 Å, In at 2.2 Å", "on_the_relaxed_bare_face": "each element's outermost atom lies at a depth of 0.0 Å for S, 0.9 Å for Sb and 2.0 Å for In", "hse06_gap_eV": 2.15, "r2scan_rvv10_gap_without_spin_orbit_coupling_eV": 1.7, "spin_orbit_coupling_included": true, "bare_ionisation_energy_eV": 6.54, "bare_electron_affinity_eV": 4.39}, "film": {"formula": "Pt3Si", "space_group": "C2/m", "lattice_lengths_A": [7.682, 7.844, 5.382], "face": "(11-1)", "cells_in_the_ending": 1, "outer_planes_before_relaxing": "Pt₂Si, Pt at 0.8 Å, Pt at 2.0 Å, Pt₂Si at 2.7 Å", "on_the_relaxed_bare_face": "each element's outermost atom lies at a depth of 0.0 Å for Si and 0.0 Å for Pt", "note": "The lattice lengths are the unstrained crystal's, and the bare levels the strained film's.", "bare_work_function_eV": 5.46}, "fit": "4 cells of Pt₃Si(11-1) on 3 of InSbS₃(001), with [011] along [100], in 106.9 Å² and 186 atoms; the film is strained by +2.3% and −2.2% in the plane and +0.3% along its normal", "values": {"electron_barrier_eV": 0.66, "hole_barrier_eV": 1.49, "work_of_separation_J_per_m2": 1.08, "shortest_distance_across_A": 2.31, "interface_dipole_eV": 0.42}, "standard_errors": {"work_of_separation_J_per_m2": 0.07, "electron_barrier_eV": 0.01, "hole_barrier_eV": 0.01, "interface_dipole_eV": 0.04}, "definitions": {"electron_barrier_eV": "The substrate's conduction edge less the Fermi level.", "hole_barrier_eV": "The Fermi level less the substrate's valence edge.", "work_of_separation_J_per_m2": "The energy to part the interface into two relaxed slabs, with the film still strained.", "shortest_distance_across_A": "The shortest distance between an atom of the substrate and one of the film.", "interface_dipole_eV": "How far joining raises the film's levels against the substrate's, from where a common vacuum level puts them.", "standard_errors": "Rough allowances for tied endings, a field in a slab, charge in r²SCAN's bands or a semimetal's gap on the k-mesh. They aren't statistical, and leave out the method's own error."}, "search": ["the learned potential PET-MAD, with D3's dispersion, relaxed 32 placings of 2 pairs of endings, and has a work of separation of 1.12 J/m² for this one", "InSbS₃ ends, before relaxing and in one cell of its face, in S, Sb at 0.8 Å, S at 1.2 Å, In at 2.2 Å", "Pt₃Si ends, before relaxing and in one cell of its face, in Pt₂Si, Pt at 0.8 Å, Pt at 2.0 Å, Pt₂Si at 2.7 Å"], "other_endings": ["in the same DFT with Pt₃Si ending in Pt, Pt₂Si at 0.7 Å, Pt₂Si at 2.5 Å, which ranks 0.06 J/m² behind: electron barrier 0.63 eV, hole barrier 1.52 eV, dipole +0.35 eV and work of separation 0.94 J/m², with a bare work function of 5.37 eV for Pt₃Si and Pt–S nearest across (its joined cell's furthest atom, of Sb, moved 1.25 Å; less sure, for a rearranged joined cell and the start of a reaction or of mixing)", "another pair of endings ties with the first, in this ranking or in the potential's alone, so its values could have come first"], "bonding": "shortest distance across 2.31 Å (Si–S, the film's atom first); contacts within 1.17 times their covalent radii and 0.7 Å of both atoms' shortest: Si–S 0.9 per nm² at 2.31 Å, Pt–S 6.5 per nm² at 2.33–2.54 Å, Pt–Sb 5.6 per nm² at 2.58–2.74 Å", "structure": {"cell_A": [[0.0, 9.315, 0.0], [-11.481, 0.0, 0.0], [0.0, 0.0, 44.8]], "symbols": "S Sb S In S S In S Sb S S Sb S In S S In S Sb S S Sb S In S S In S Sb S S Sb S In S S In S Sb S S Sb S In S S In S Sb S S Sb S In S S In S Sb S S Sb S In S S In S Sb S S Sb S In S S In S Sb S S Sb S In S S In S Sb S Pt Si Pt Pt Pt Pt Si Pt Pt Si Pt Pt Pt Pt Si Pt Pt Si Pt Pt Pt Pt Si Pt Pt Si Pt Pt Pt Pt Si Pt Pt Si Pt Pt Pt Pt Si Pt Pt Si Pt Pt Pt Pt Si Pt Pt Si Pt Pt Pt Pt Si Pt Pt Si Pt Pt Pt Pt Si Pt Pt Si Pt Pt Pt Pt Si Pt Pt Si Pt Pt Pt Pt Si Pt Pt Si Pt Pt Pt Pt Si Pt Pt Si Pt Pt Pt Pt Si Pt", "substrate_atoms": 90, "positions_from_the_learned_potential_A": [[-4.78, 7.65, 6.51], [-6.69, 9.11, 7.44], [-6.7, 4.52, 7.64], [-4.78, 5.96, 8.53], [-4.78, 1.45, 9.08], [-6.69, 7.77, 9.5], [-6.69, 3.29, 9.86], [-4.78, 4.71, 10.8], [-4.78, 0.22, 11.27], [-6.7, 1.77, 12.0], [-6.7, 6.43, 13.16], [-4.78, 4.9, 13.94], [-4.78, 0.03, 14.36], [-6.7, 7.91, 15.31], [-6.7, 3.18, 15.69], [-4.78, 6.14, 16.14], [-4.78, 1.4, 16.52], [-6.7, 9.28, 17.47], [-6.7, 4.42, 17.89], [-4.78, 2.89, 18.67], [-4.78, 7.54, 19.83], [-6.69, 9.11, 20.49], [-6.64, 4.61, 21.12], [-4.72, 6.07, 21.97], [-4.7, 1.38, 22.31], [-6.72, 7.8, 22.77], [-6.57, 3.04, 23.12], [-4.63, 4.53, 24.16], [-4.88, 8.26, 25.34], [-6.56, 1.36, 25.12], [-0.96, 7.65, 6.51], [-2.86, 9.11, 7.44], [-2.87, 4.52, 7.64], [-0.95, 5.96, 8.53], [-0.96, 1.45, 9.08], [-2.87, 7.77, 9.5], [-2.87, 3.29, 9.86], [-0.95, 4.71, 10.8], [-0.96, 0.22, 11.27], [-2.87, 1.77, 12.0], [-2.87, 6.43, 13.16], [-0.96, 4.9, 13.94], [-0.96, 0.03, 14.36], [-2.87, 7.91, 15.31], [-2.87, 3.18, 15.69], [-0.96, 6.14, 16.14], [-0.96, 1.4, 16.52], [-2.87, 9.28, 17.47], [-2.87, 4.42, 17.89], [-0.96, 2.89, 18.67], [-0.96, 7.54, 19.83], [-2.91, 9.14, 20.63], [-2.81, 4.71, 20.94], [-0.97, 6.13, 22.04], [-0.94, 1.54, 22.03], [-2.85, 7.79, 22.83], [-2.89, 3.06, 22.84], [-0.95, 4.45, 24.07], [-0.93, 0.09, 24.32], [-2.83, 1.87, 25.62], [-8.61, 7.65, 6.51], [-10.52, 9.11, 7.44], [-10.52, 4.52, 7.64], [-8.61, 5.96, 8.53], [-8.61, 1.45, 9.08], [-10.52, 7.77, 9.5], [-10.52, 3.29, 9.86], [-8.61, 4.71, 10.8], [-8.61, 0.22, 11.27], [-10.52, 1.77, 12.0], [-10.52, 6.43, 13.16], [-8.61, 4.9, 13.94], [-8.61, 0.03, 14.36], [-10.52, 7.91, 15.31], [-10.52, 3.18, 15.69], [-8.61, 6.14, 16.14], [-8.61, 1.4, 16.52], [-10.52, 9.28, 17.47], [-10.52, 4.42, 17.89], [-8.61, 2.89, 18.67], [-8.61, 7.54, 19.83], [-10.56, 9.09, 20.41], [-10.47, 4.79, 21.04], [-8.51, 6.07, 22.04], [-8.54, 1.48, 22.13], [-10.62, 7.93, 22.83], [-10.43, 3.19, 22.94], [-8.52, 4.45, 24.23], [-8.51, 9.29, 24.3], [-10.47, 1.64, 24.93], [-5.85, 6.67, 38.29], [-7.5, 3.95, 38.26], [-6.07, 1.21, 38.06], [-5.13, 3.82, 38.02], [-7.01, 5.22, 36.24], [-9.05, 3.21, 35.84], [-7.46, 0.61, 36.11], [-6.2, 2.63, 35.61], [-6.02, 0.45, 33.94], [-4.39, 2.22, 33.94], [-5.98, 4.8, 33.81], [-7.7, 2.66, 33.27], [-4.42, 3.51, 31.96], [-5.99, 1.32, 31.37], [-7.81, 3.98, 31.33], [-6.11, 5.73, 31.3], [-6.06, 3.53, 29.69], [-7.26, 0.59, 29.39], [-5.76, 7.84, 29.68], [-4.97, 1.07, 28.74], [-7.59, 1.6, 27.24], [-6.17, 5.21, 27.08], [-5.63, 2.94, 27.41], [-6.62, 8.11, 27.19], [-0.11, 6.67, 38.29], [-1.76, 3.95, 38.26], [-0.33, 1.21, 38.06], [-10.87, 3.82, 38.02], [-1.27, 5.22, 36.24], [-3.31, 3.21, 35.84], [-1.72, 0.61, 36.11], [-0.46, 2.63, 35.61], [-0.28, 0.45, 33.94], [-10.13, 2.22, 33.94], [-0.24, 4.8, 33.81], [-1.96, 2.66, 33.27], [-10.16, 3.51, 31.96], [-0.21, 1.32, 31.38], [-2.11, 3.91, 31.26], [-0.39, 5.68, 31.24], [-0.45, 3.4, 29.61], [-1.35, 0.66, 29.35], [-0.22, 7.85, 29.5], [-10.49, 1.03, 28.55], [-1.4, 2.05, 27.44], [-1.02, 4.58, 26.41], [-10.66, 2.8, 26.93], [-0.48, 8.65, 26.8], [-8.72, 2.01, 38.29], [-10.37, 8.61, 38.26], [-8.94, 5.87, 38.06], [-8.0, 8.48, 38.02], [-9.88, 0.56, 36.24], [-0.44, 7.87, 35.84], [-10.33, 5.27, 36.11], [-9.07, 7.28, 35.61], [-8.89, 5.11, 33.94], [-7.26, 6.87, 33.94], [-8.85, 0.14, 33.81], [-10.57, 7.32, 33.27], [-7.29, 8.17, 31.96], [-9.01, 6.1, 31.44], [-10.41, 8.62, 31.36], [-8.83, 1.12, 31.19], [-8.87, 8.19, 29.52], [-10.2, 5.08, 29.58], [-8.84, 3.08, 29.24], [-7.88, 5.7, 29.06], [-10.58, 6.23, 27.6], [-9.26, 8.58, 26.76], [-8.28, 6.47, 26.87], [-8.76, 4.12, 26.65], [-2.98, 2.01, 38.29], [-4.63, 8.61, 38.26], [-3.2, 5.87, 38.06], [-2.26, 8.48, 38.02], [-4.14, 0.56, 36.24], [-6.18, 7.87, 35.84], [-4.59, 5.27, 36.11], [-3.33, 7.28, 35.61], [-3.15, 5.11, 33.94], [-1.52, 6.87, 33.94], [-3.11, 0.14, 33.81], [-4.83, 7.32, 33.27], [-1.55, 8.17, 31.96], [-3.25, 6.05, 31.32], [-4.46, 8.75, 31.48], [-3.02, 1.3, 31.01], [-3.02, 8.26, 29.54], [-4.56, 5.46, 29.35], [-3.37, 3.33, 29.04], [-1.9, 5.65, 28.89], [-3.99, 6.76, 27.4], [-3.19, 0.0, 26.98], [-1.69, 6.75, 26.83], [-3.81, 4.01, 26.38]], "relaxed_positions_A": [[-4.78, 7.65, 6.51], [-6.69, 9.11, 7.44], [-6.7, 4.52, 7.64], [-4.78, 5.96, 8.53], [-4.78, 1.45, 9.08], [-6.69, 7.77, 9.5], [-6.69, 3.29, 9.86], [-4.78, 4.71, 10.8], [-4.78, 0.22, 11.27], [-6.7, 1.77, 12.0], [-6.7, 6.43, 13.16], [-4.78, 4.9, 13.94], [-4.78, 0.03, 14.36], [-6.7, 7.91, 15.31], [-6.7, 3.18, 15.69], [-4.78, 6.14, 16.14], [-4.78, 1.4, 16.52], [-6.7, 9.28, 17.47], [-6.7, 4.42, 17.89], [-4.78, 2.89, 18.67], [-4.78, 7.54, 19.83], [-6.7, 9.08, 20.52], [-6.67, 4.59, 21.11], [-4.74, 6.03, 21.95], [-4.72, 1.38, 22.31], [-6.7, 7.76, 22.77], [-6.64, 3.09, 23.15], [-4.72, 4.55, 24.25], [-4.8, 8.0, 25.43], [-6.56, 1.42, 25.08], [-0.96, 7.65, 6.51], [-2.86, 9.11, 7.44], [-2.87, 4.52, 7.64], [-0.95, 5.96, 8.53], [-0.96, 1.45, 9.08], [-2.87, 7.77, 9.5], [-2.87, 3.29, 9.86], [-0.95, 4.71, 10.8], [-0.96, 0.22, 11.27], [-2.87, 1.77, 12.0], [-2.87, 6.43, 13.16], [-0.96, 4.9, 13.94], [-0.96, 0.03, 14.36], [-2.87, 7.91, 15.31], [-2.87, 3.18, 15.69], [-0.96, 6.14, 16.14], [-0.96, 1.4, 16.52], [-2.87, 9.28, 17.47], [-2.87, 4.42, 17.89], [-0.96, 2.89, 18.67], [-0.96, 7.54, 19.83], [-2.93, 9.14, 20.72], [-2.86, 4.61, 21.01], [-1.01, 6.07, 21.99], [-0.93, 1.58, 21.94], [-2.85, 7.72, 22.84], [-2.91, 2.97, 22.98], [-1.02, 4.4, 24.13], [-0.92, 0.01, 24.42], [-3.06, 1.89, 25.86], [-8.61, 7.65, 6.51], [-10.52, 9.11, 7.44], [-10.52, 4.52, 7.64], [-8.61, 5.96, 8.53], [-8.61, 1.45, 9.08], [-10.52, 7.77, 9.5], [-10.52, 3.29, 9.86], [-8.61, 4.71, 10.8], [-8.61, 0.22, 11.27], [-10.52, 1.77, 12.0], [-10.52, 6.43, 13.16], [-8.61, 4.9, 13.94], [-8.61, 0.03, 14.36], [-10.52, 7.91, 15.31], [-10.52, 3.18, 15.69], [-8.61, 6.14, 16.14], [-8.61, 1.4, 16.52], [-10.52, 9.28, 17.47], [-10.52, 4.42, 17.89], [-8.61, 2.89, 18.67], [-8.61, 7.54, 19.83], [-10.61, 9.09, 20.55], [-10.49, 4.77, 21.04], [-8.53, 6.07, 22.02], [-8.57, 1.5, 22.1], [-10.68, 7.87, 22.9], [-10.51, 3.14, 22.94], [-8.66, 4.52, 24.22], [-8.43, 9.3, 24.28], [-10.44, 1.59, 25.0], [-5.61, 6.6, 38.28], [-7.27, 3.88, 38.25], [-5.84, 1.14, 38.05], [-4.9, 3.75, 38.01], [-6.77, 5.14, 36.23], [-8.82, 3.14, 35.83], [-7.22, 0.54, 36.1], [-5.96, 2.55, 35.6], [-5.78, 0.38, 33.93], [-4.15, 2.14, 33.93], [-5.74, 4.73, 33.8], [-7.46, 2.59, 33.26], [-4.18, 3.44, 31.95], [-5.88, 1.32, 31.43], [-7.58, 3.91, 31.34], [-5.88, 5.6, 31.29], [-5.9, 3.36, 29.59], [-7.17, 0.79, 29.33], [-5.64, 7.49, 29.45], [-4.86, 0.82, 28.98], [-7.5, 1.83, 27.18], [-6.33, 5.91, 26.35], [-6.23, 3.79, 27.32], [-6.62, 8.59, 27.22], [0.13, 6.6, 38.28], [-1.53, 3.88, 38.25], [-0.09, 1.14, 38.05], [-10.64, 3.75, 38.01], [-1.03, 5.14, 36.23], [-3.08, 3.14, 35.83], [-1.48, 0.54, 36.1], [-0.22, 2.55, 35.6], [-0.04, 0.38, 33.93], [-9.89, 2.14, 33.93], [0.0, 4.73, 33.8], [-1.72, 2.59, 33.26], [-9.93, 3.44, 31.95], [-0.09, 1.3, 31.36], [-1.86, 3.83, 31.25], [-0.12, 5.62, 31.24], [-0.21, 3.37, 29.55], [-1.32, 0.53, 29.41], [-0.06, 7.78, 29.5], [-10.47, 0.99, 28.69], [-1.41, 1.93, 27.51], [-0.92, 4.41, 26.47], [-10.58, 2.75, 27.0], [-0.52, 8.58, 26.86], [-8.48, 1.94, 38.28], [-10.14, 8.53, 38.25], [-8.71, 5.79, 38.05], [-7.77, 8.41, 38.01], [-9.64, 0.49, 36.23], [-0.21, 7.79, 35.83], [-10.09, 5.2, 36.1], [-8.83, 7.21, 35.6], [-8.65, 5.04, 33.93], [-7.02, 6.8, 33.93], [-8.61, 0.07, 33.8], [-10.33, 7.25, 33.26], [-7.05, 8.1, 31.95], [-8.77, 6.04, 31.37], [-10.25, 8.54, 31.33], [-8.72, 1.04, 31.17], [-8.53, 8.14, 29.46], [-10.02, 5.15, 29.5], [-8.78, 3.05, 29.26], [-7.57, 5.54, 28.95], [-10.55, 6.23, 27.52], [-9.31, 8.83, 26.75], [-8.31, 6.82, 27.11], [-8.73, 4.26, 26.67], [-2.74, 1.94, 38.28], [-4.4, 8.53, 38.25], [-2.96, 5.79, 38.05], [-2.03, 8.41, 38.01], [-3.9, 0.49, 36.23], [-5.95, 7.79, 35.83], [-4.35, 5.2, 36.1], [-3.09, 7.21, 35.6], [-2.91, 5.04, 33.93], [-1.28, 6.8, 33.93], [-2.87, 0.07, 33.8], [-4.59, 7.25, 33.26], [-1.31, 8.1, 31.95], [-2.98, 5.98, 31.39], [-4.6, 8.6, 31.32], [-2.94, 1.07, 31.13], [-2.91, 8.06, 29.58], [-4.27, 5.32, 29.45], [-3.24, 3.17, 29.19], [-1.74, 5.56, 28.94], [-3.84, 6.56, 27.42], [-3.22, -0.08, 27.09], [-1.59, 6.59, 26.8], [-3.99, 3.94, 26.61]], "largest_force_eV_per_A": 0.04}, "notes_on_the_results": {"warnings": ["The joined cell has rearranged, moving an atom of Sb in InSbS₃ by 1.8 Å and an atom of Si in Pt₃Si by 2.3 Å, and another search could end elsewhere."]}, "run_times": ["structure search with the learned potential PET-MAD and D3 (186 atoms): 486 s on 16 vCPUs (AMD EPYC).", "r²SCAN+rVV10 potentials and edges of a bulk crystal in our DFT code (20 atoms): 7 s on 16 vCPUs (Intel Xeon).", "HSE06 band edges of a bulk crystal in our DFT code (20 atoms): 15 s on 16 vCPUs (AMD EPYC).", "r²SCAN+rVV10 relaxation of a slab in our DFT code, 5 runs (90 to 186 atoms): 97 to 1,329 s each on 16 vCPUs (Intel Xeon).", "r²SCAN+rVV10 single point of a slab in our DFT code, 2 runs (186 atoms): 336 to 466 s each on 60 vCPUs (Intel Xeon).", "r²SCAN+rVV10 single point of a slab in our DFT code, 3 runs (90 to 96 atoms): 212 to 295 s each on 16 vCPUs (Intel Xeon)."]}